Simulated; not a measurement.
{"formula": "Fr3KHg2F9", "space_group": "P-3m1", "property": "magnetocrystalline anisotropy and orbital moments", "method": {"name": "r²SCAN with spin–orbit coupling, by second variation with a local stand-in for r²SCAN's exchange–correlation kernel in the spins' response", "program": "dft", "known_error": "On 20 ferromagnetic metals in our tests, given their measured structures and orders, it had the measured easy direction for 15 and the anisotropy constant within a factor of two for 10, but another order can reverse its sign."}, "notes": ["These values belong to the calculated collinear order, which may well not be the real one, and another order would have others.", "The finest k-mesh has 1,152 points, with 169 empty bands and a smearing of 0.1 eV.", "An element's sites are numbered as they come in the structure.", "The remaining notes are on the crystal's structure and ground state.", "Nearly all the compounds of Fr from which the hull is built are copies of like elements' compounds, so a missing competing phase is likelier than usual.", "Without a U, r²SCAN can turn an insulating oxide or halide with moments into a metal.", "r²SCAN can give a metal moments that are too large, or that the real one lacks, and can choose the wrong order."], "caution": "The crystal's structure or ground state is in some doubt; see the notes after the results.", "values": {"anisotropy_constant_MJ_per_m3": null}, "structure": {"cell": {"a": 6.601, "c": 8.11}, "sites": [["Fr", "1a", 0, 0, 0], ["Fr", "2d", "1/3", "2/3", 0.3447], ["K", "1b", 0, 0, 0.5], ["Hg", "2d", "1/3", "2/3", 0.8453], ["F", "3e", 0.5, 0, 0], ["F", "6i", 0.1764, 0.8236, 0.6896]], "relaxed_in": "r²SCAN", "starting_structure": "a guess, made by putting other elements into another crystal's structure, with its cell estimated from like compounds, by learned potentials and a fit to DFT's volumes"}, "ground_state": {"method": "r²SCAN", "program": "dft", "energy_above_hull_meV_per_atom": 9, "magnetic_order": "ferromagnetic", "kind_of_order_is_decided_in_this_method": false}, "notes_on_the_results": {"notes": ["None of the figures below is given as a value, since it is an oxide or a halide that comes out as a metal, which is often false and then spoils the anisotropy.", "Spin–orbit coupling is added to the collinear state by second variation. In r²SCAN the spin moments within atomic spheres are Hg 0.16, F1 0.10, F2 0.07 μB.", "The easy axis comes out as c. Spins at right angles to it, along a, cost 0.0137 meV per magnetic atom more, so K = 0.0144 MJ/m³, to within about 0.0187 from the k-points and their smearing.", "Orbital moments within atomic spheres, in second variation, with the spins along c and then along a, and positive where parallel to the atom's spin: Hg 0.075 and 0.072; F1 −0.007 and −0.007; F2 −0.005 and −0.004 μB.", "The remaining notes are on the crystal's structure and ground state.", "The magnetic order is undecided, since the lowest states are too close to rank with confidence.", "The Hg ions lie on a symmetry axis and, by a rough count from the net moment, may have their d level partly filled. Uniform strains that split it led to no clearly lower state, but no run started from a Jahn–Teller distortion that alternates from ion to ion. So r²SCAN could have missed a gap that needs such a distortion, or an order of the orbitals or charges.", "The ground state's Fermi level lies about 0.2 eV below a gap of about 2.7 eV, with 1 hole between them for every 15 atoms."]}, "run_times": {"this_property": ["r²SCAN single point with force-theorem magnetic anisotropy, 2 runs (15 atoms, 144 k-points, spin-polarised): 64 s and 3.4 min (1,152-point k-mesh for the non-self-consistent bands) on 16 vCPUs (Intel Xeon).", "pymatgen, Ewald sums of magnetic dipoles: 2 s on 4 vCPUs (Intel Xeon).", "Together these used 71 vCPU-minutes."]}}